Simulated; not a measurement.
{"formula": "Cr3Se3S", "space_group": "Cm", "property": "band gap", "method": {"name": "HSE06, without phonons or spin–orbit coupling", "program": "dft", "known_error": "In our tests HSE06 and r²SCAN disagreed on which magnets are half-metals, as on Co₂MnSi and Co₂FeSi, and we have no test of one spin's gap against measurement."}, "notes": ["HSE06 exaggerates a metal's splitting of the spins, and can make a half-metal of one that really has no such gap, or no moments.", "The calculation keeps the crystal's symmetry, so it could miss a gap that needs orbitals or charges to order, or atoms to pair.", "The remaining notes are on the crystal's structure and ground state.", "Without a U, r²SCAN can turn an insulating sulfide or selenide with moments into a metal, as r²SCAN did GaV₄S₈ in our tests, though most such metals had no gap in HSE06 either.", "r²SCAN can give a metal moments that are too large, or that the real one lacks, and can choose the wrong order.", "r²SCAN's large moments on Cr made several metals' volumes over 5% too large in our tests."], "values": {"band_gap_eV": 0.0, "gap_of_one_spin_eV": 2.27}, "structure": {"cell": {"a": 13.402, "b": 3.64, "c": 6.325, "beta": 118.24}, "sites": [["Cr", "2a", 0, 0, 0], ["Cr", "2a", 0.2598, 0, 0.2529], ["Cr", "2a", 0.5256, 0, 0.4799], ["Se", "2a", 0.3819, 0, 0.0349], ["Se", "2a", 0.629, 0, 0.9499], ["Se", "2a", 0.8968, 0, 0.5365], ["S", "2a", 0.1278, 0, 0.4224]], "relaxed_in": "r²SCAN", "starting_structure": "a guess, made by putting other elements into another crystal's structure, and relaxing or resizing it with learned potentials"}, "ground_state": {"method": "r²SCAN", "program": "dft", "energy_above_hull_meV_per_atom": 3, "band_gap_eV": 0.0, "magnetic_order": "ferromagnetic"}, "notes_on_the_results": {"notes": ["It is a half-metal in HSE06: the minority spin has a gap of 2.27 eV, with the Fermi level about 1.5 eV above the gap's lower edge.", "In r²SCAN it is a half-metal too."]}, "run_times": {"this_property": ["HSE06 single point with band energies, 2 runs (7 atoms, 135 k-points, bands at 14 k-points, spin-polarised): 8.1 to 9.8 min each on 16 vCPUs (AMD EPYC).", "PBEsol+U single point, 6 runs (7 atoms, 30 k-points, spin-polarised): 7 to 12 s each on 4 vCPUs (AMD EPYC), summing to 61 s.", "PBEsol+U search for the lowest filling of the orbitals (7 atoms, 30 k-points, spin-polarised, light settings): 28 s on 4 vCPUs (AMD EPYC).", "Together these used 4.9 vCPU-hours."]}}